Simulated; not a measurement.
{"reaction": "SiCl(CH3)3 + CH3SH → SiCl(CH3)2(SCH3) + CH4", "what": "Protolysis in the gas: the CH3S of CH3SH takes the place of CH3 on Si, and that leaves with its H.", "about": "One reaction of two uncharged molecules in the gas. The first is a precursor for atomic layer or chemical vapour deposition, a fragment of one or the product of its earlier exchanges, and the other a co-reactant, etchant, by-product or radical that it may meet. Such reactions run where doses overlap, and are only analogues of those on a surface. The reaction was listed by rule, so the same pair may react faster in another way, and its molecules may never have been made. Each is taken as a monomer, though some, such as BH3 and many of Al's, dimerise. Formulas show which atoms are joined, and no multiple bonds.", "method": {"program": "PySCF 2.15.1, in Gaussian basis sets with density fitting. Elements beyond Kr have scalar-relativistic core potentials, and lighter ones no relativity.", "search": "The learned potential OrbMol-v2 searched each molecule's shapes, conformers and spins. It sought the path from random guesses with the bonds half made, and by drawing the free molecules together, and followed each saddle down on both sides. Isomers of one complex are taken to interconvert freely.", "structures": "The lowest few forms of each molecule and the lowest path's saddles were relaxed in ωB97X-D3(BJ), in def2-TZVP with def2-SVP on C and H. So were that path's intermediates, and the reactants' complex and the deepest one where the potential binds them by over 34 kJ/mol, in one whole spin. That functional also gave the harmonic vibrations (by finite differences), the dipoles, the Mayer bond orders and the Hirshfeld charges, whose free atoms are spherical, spin-restricted Hartree–Fock ones.", "energies": "Single points on those structures in def2-TZVPD, with no counterpoise correction. ωB97M-V is the main method, and each molecule has the spin that is lowest in it. Open shells are unrestricted, and so is a singlet saddle, pair's complex or molecule with a partly filled d shell, where ωB97X-D3(BJ) finds that lower. Those states were tested for stability only in that functional, from which the others start. The d⁰ molecules of Cr, Ru and Os were tested too, unless a doubt says otherwise, but are taken as open shells only where all four functionals prefer that by 8 kJ/mol or more, since exact exchange favours it. Other singlet molecules are restricted and untested. r²SCAN has no exact exchange, and usually puts barriers too low. Spin–orbit coupling is left out, but for the levels of free O, OH and halogen atoms, which are from separate first-order PBE0 runs in our DFT code.", "CCSD(T)": "On restricted Hartree–Fock orbitals with a frozen core, in def2-TZVPP, plus MP2's change on going to def2-QZVPP. It isn't extrapolated to a complete basis. Transition metals' outer s and p shells, and the d shells of Ga to Br and In to I, are correlated in these valence bases with no counterpoise correction, which overbinds their saddles and complexes (by up to 26 kJ/mol, or 39%, in a few tests in MP2).", "thermal_terms": "Ideal gases at 1 bar, of rigid rotors with unscaled harmonic vibrations, each in one conformer. The entropy of modes under about 100 cm⁻¹ is damped by Grimme's formula. All the methods share these terms.", "rates": "Transition-state theory from the free reactants over each saddle, with Eckart's tunnelling. That is in series with their meeting, as hard spheres 5 Å across, and with the products' parting, by detailed balance with such a meeting (or for a single product, with its falling apart at kT/h). They're forward rates, in the limit of high pressure, with any complex in a steady state. An error of 10 kJ/mol changes one eightfold at 300 °C. The shared entropies' error can be tenfold too, and isn't in the spread."}, "known_errors": ["Against measurements on small molecules, ωB97M-V missed three of our five marks. Its reaction enthalpies are off by 7 kJ/mol on average (8%) in 27 cases with no transition metal, which passed, and by 20 (24%) in 14 with one, which missed. Its 16 rates of abstraction are off threefold on average, which passed. Its 12 other rates are off twentyfold, and their changes between like cases by 106%, which missed. The worst are its only two of transition metals: Ti(NMe2)4 with NH3 is ten million times too slow, for no known reason, and Fe(CO)4 with H2, which changes spin, 20,000 times too fast. Its 20 activation energies are off by 7 kJ/mol (42%), which missed. In that order CCSD(T), which lacks that Ti case, is off by 6%, 16%, elevenfold, eightfold and 21%. Four more cases have no calculated rate. Nearly all the rates are of silanes and germanes, and none is of Mo, W, Ru, Rh or Ir, nor of an exchange between centres, a silylation, an addition to an oxo or a transfer of O.", "In 47 random cases with a rate, most of them small, a separate search from other random starts gave one over ten times higher in 1 (2%), by 300,000 times, and over ten times lower in 2.", "DFT refines only the potential's lowest saddle for a stage, unless that fails. "], "molecules": {"SiCl(CH3)3": {"spin": "singlet", "reacting_bonds": ["Si–C 1.86 Å, order 1.15"], "charges_e": ["Si +0.39"], "dipole_D": 2.32, "symmetry_number": 3}, "CH3SH": {"spin": "singlet", "reacting_bonds": ["H–S 1.34 Å, order 0.98"], "dipole_D": 1.59, "symmetry_number": 1}, "SiCl(CH3)2(SCH3)": {"spin": "singlet", "reacting_bonds": ["Si–S 2.11 Å, order 1.17"], "charges_e": ["Si +0.34"], "dipole_D": 1.81, "symmetry_number": 1}, "CH4": {"spin": "singlet", "reacting_bonds": ["H–C 1.10 Å, order 1.00"], "dipole_D": 0.0, "symmetry_number": 12}}, "reaction_enthalpy_at_298_K_kJ_mol": {"ωB97M-V": -58.6, "PW6B95-D3(BJ)": -64.2, "PBE0-D3(BJ)": -62.8, "r²SCAN-D4": -63.5, "CCSD(T)": -60.2, "range": "5.6 kJ/mol, 9% of their mean size", "signs": "agree"}, "of_which_zero_point_kJ_mol": 4.0, "reaction_entropy_at_298_K_J_mol_K": -14.0, "ωB97M-V_reaction_free_energy_at_1_bar_kJ_mol": {"100 °C": -52.9, "200 °C": -50.9, "300 °C": -48.6, "400 °C": -46.3}, "paths": [{"whole_spin": "singlet", "tries": 128, "path": "The lowest found. A lower one may exist.", "stages": [{"saddle_between": "the reactants' complex and the products' complex, by descents on the potential, whose saddle is like this one", "imaginary_mode_cm-1": "878i", "enthalpy_over_the_free_reactants_at_298_K_kJ_mol": {"ωB97M-V": 213.5, "PW6B95-D3(BJ)": 203.4, "PBE0-D3(BJ)": 191.8, "r²SCAN-D4": 191.4, "CCSD(T)": 219.1, "range": "27.7 kJ/mol, 14% of their mean size", "signs": "agree"}, "of_which_zero_point_kJ_mol": 1.7, "entropy_at_298_K_J_mol_K": -168.0, "parting": ["Si–C 2.16 Å, order 0.61", "H–S 1.77 Å, order 0.35"], "forming": ["Si–S 2.48 Å, order 0.62", "H–C 1.29 Å, order 0.45"], "other_bonds_between_the_two": ["Si–H 1.77 Å, order 0.18"], "charge_on_the_first_reactants_atoms_e": 0.1, "structure_Å": "C 0.00 0.00 0.00; H 0.66 0.76 0.44; H 0.37 -0.25 -1.01; H -1.02 0.38 -0.11; Si -0.46 -1.11 1.80; C 1.01 -1.43 2.89; H 1.06 -0.71 3.71; H 1.94 -1.38 2.30; H 0.94 -2.46 3.28; C -2.14 -1.91 1.86; H -2.04 -2.99 2.04; H -2.66 -1.77 0.89; H -2.76 -1.44 2.64; Cl -1.06 0.81 2.62; C -0.87 -3.29 -0.80; H -1.72 -3.83 -0.36; H -0.45 -3.89 -1.62; H -1.24 -2.34 -1.23; S 0.42 -2.99 0.44; H 0.29 -1.24 0.19"}]}], "rates": {"°C": [100, 200, 300, 400], "log10_rate_constant_cm3_per_molecule_and_s": {"ωB97M-V": [-44.9, -38.5, -34.3, -31.4], "PW6B95-D3(BJ)": [-43.5, -37.4, -33.4, -30.6], "PBE0-D3(BJ)": [-41.9, -36.1, -32.4, -29.7], "r²SCAN-D4": [-41.8, -36.1, -32.3, -29.6], "CCSD(T)": [-45.7, -39.1, -34.8, -31.8], "range": [3.9, 3.0, 2.5, 2.2]}, "ωB97M-V_log10_chance_per_collision": [-35.5, -29.2, -25.0, -22.1], "ωB97M-V_limited_at_300_°C_by": "a saddle", "ωB97M-V_tunnelling_factor_at_the_highest_saddle": [1.7, 1.4, 1.2, 1.2]}, "run_times": ["search over shapes, conformers and spins, with the learned potential OrbMol-v2, 4 runs (5 to 15 atoms): 9 to 35 s each on 4 vCPUs (AMD EPYC, Intel Xeon).", "ωB97X-D3(BJ) relaxations and vibrations, and single points in four functionals, in PySCF, 2 runs (14 to 15 atoms): 279 to 378 s each on 8 vCPUs (AMD EPYC, Intel Xeon).", "ωB97X-D3(BJ) relaxations and vibrations, and single points in four functionals, in PySCF, 2 runs (5 to 6 atoms): 15 to 39 s each on 4 vCPUs (AMD EPYC).", "search for a reaction's path, with the learned potential OrbMol-v2, 2 runs (20 atoms): 570 to 633 s each on 16 vCPUs (AMD EPYC).", "ωB97X-D3(BJ) saddle search and vibrations, and single points in four functionals, in PySCF (20 atoms): 1,674 s on 8 vCPUs (AMD EPYC).", "CCSD(T) in a triple-zeta basis, and MP2 in that and a quadruple-zeta one, in PySCF (20 atoms): 1,945 s on 32 vCPUs (AMD EPYC).", "CCSD(T) in a triple-zeta basis, and MP2 in that and a quadruple-zeta one, in PySCF, 2 runs (14 to 15 atoms): 504 to 1,072 s each on 16 vCPUs (AMD EPYC).", "CCSD(T) in a triple-zeta basis, and MP2 in that and a quadruple-zeta one, in PySCF, 2 runs (5 to 6 atoms): 7 to 28 s each on 4 vCPUs (AMD EPYC)."]}